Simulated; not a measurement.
{"material": "Pm-3m CsBr(110) on F-43m SiC(110)", "family": "junctions of semiconductors and insulators", "design": {"substrate": "SiC", "film": "CsBr", "fit": 1}, "method": "One abrupt interface between two stoichiometric slabs in vacuum, at 0 K, with the film strained to the substrate. Indices are on the axes of each space group's standard setting. Each crystal was relaxed beforehand in r²SCAN+rVV10 in VASP. The learned potential PET-MAD ranked its faces and endings, and with D3 chose the arrangement, and but for magnetic metals and some other magnets set the film's thinning and inner displacements and each slab's far face, which DFT holds as they are. r²SCAN+rVV10 in our DFT code (PAW, 480 eV, dipole correction) relaxed up to 6 Å on each side of the interface, and the same atoms of each slab alone, for up to three pairs of endings. The values are those of the pair with the highest work of separation less the cost of its two cuts, which is the potential's less what the bare slabs gain in DFT. Band edges are those of the unstrained bulk crystals in HSE06, plus any spin–orbit shift from r²SCAN in VASP, lined up by the atoms' potentials in each slab's middle, and followed to the interface along any field there.", "check_against_measurements": {"summary": "The valence offsets were compared with published measurements on 103 pairs, whatever face was measured, and the conduction offsets on 40, many of them derived from measured gaps. They were 0.91 and 0.93 eV off (root mean square). Half of the valence offsets were within 0.38 eV, but 19 missed by over 1 eV, and the worst by 3.9 eV. Sorted afterwards, those with a face that is said to be made neutral by a partly filled plane, or with a warning of a field, did no better than predicting no change, and those with a gap of over 6 eV were about 1.2 eV off. The work and the dipole are unchecked. About a fifth of the library was added after this comparison: most of its magnets, ordered alloys and semimetals, every crystal of over 24 atoms, and those with Pr, Nd or a noble gas.", "properties": {"valence offset": {"bar": "missed, with a mean error in a change of 0.92 eV, against a bar of 0.35 and 1.76 for predicting no change", "least_change_taken_as_resolved": "0.95 eV"}, "conduction offset": {"bar": "missed, with a mean error in a change of 0.70 eV, against a bar of 0.35 and 1.42 for predicting no change", "least_change_taken_as_resolved": "0.95 eV"}}}, "known_limit": "Our DFT code often warns that a k-mesh, which is shifted off Γ, lacks the crystal's symmetry. For 107 bulk crystals with that warning, the HSE06 gaps were within 0.1 eV of VASP's. Its effect on the slabs is untested.", "warnings": ["Nothing tests how far the two crystals would react in time, or whether this interface could be grown. Other faces, endings or oxygen contents can give very different values."], "substrate": {"formula": "SiC", "space_group": "F-43m", "lattice_lengths_A": [4.35, 4.35, 4.35], "face": "(110)", "cells_in_the_ending": 1, "outer_planes_before_relaxing": "SiC, SiC at 1.5 Å", "on_the_relaxed_bare_face": "each element's outermost atom lies at a depth of 0.0 Å for C and 0.2 Å for Si", "hse06_gap_eV": 2.22, "r2scan_rvv10_gap_without_spin_orbit_coupling_eV": 1.68, "spin_orbit_coupling_included": false, "bare_ionisation_energy_eV": 6.71, "bare_electron_affinity_eV": 4.49}, "film": {"formula": "CsBr", "space_group": "Pm-3m", "lattice_lengths_A": [4.271, 4.271, 4.271], "face": "(110)", "cells_in_the_ending": 1, "outer_planes_before_relaxing": "CsBr, CsBr at 3.0 Å", "on_the_relaxed_bare_face": "each element's outermost atom lies at a depth of 0.0 Å for Br and 0.0 Å for Cs", "note": "The lattice lengths are the unstrained crystal's, and the bare levels the strained film's.", "hse06_gap_eV": 5.57, "r2scan_rvv10_gap_without_spin_orbit_coupling_eV": 5.26, "spin_orbit_coupling_included": true, "bare_ionisation_energy_eV": 6.07, "bare_electron_affinity_eV": 0.51}, "fit": "1 cell of CsBr(110) on 2 of SiC(110), with [001] along [001], in 26.8 Å² and 60 atoms; the film is strained by +1.9% and +1.9% in the plane and −0.9% along its normal", "values": {"valence_offset_eV": -2.1, "conduction_offset_eV": 1.25, "work_of_separation_J_per_m2": 0.65, "shortest_distance_across_A": 2.56, "interface_dipole_eV": -2.74, "alignment": "straddling (type I), with the lower conduction edge in SiC and the higher valence edge in SiC"}, "standard_errors": {}, "definitions": {"valence_offset_eV": "The film's valence edge less the substrate's.", "conduction_offset_eV": "The film's conduction edge less the substrate's.", "work_of_separation_J_per_m2": "The energy to part the interface into two relaxed slabs, with the film still strained.", "shortest_distance_across_A": "The shortest distance between an atom of the substrate and one of the film.", "interface_dipole_eV": "How far joining raises the film's levels against the substrate's, from where a common vacuum level puts them."}, "search": ["the learned potential PET-MAD, with D3's dispersion, relaxed 32 placings, and has a work of separation of 0.67 J/m² for this one", "SiC ends, before relaxing and in one cell of its face, in SiC, SiC at 1.5 Å", "CsBr ends, before relaxing and in one cell of its face, in CsBr, CsBr at 3.0 Å"], "other_endings": [], "bonding": "shortest distance across 2.56 Å (Br–Si, the film's atom first); contacts within 1.17 times their covalent radii and 0.7 Å of both atoms' shortest: Br–Si 3.7 per nm² at 2.56 Å, Cs–C 7.5 per nm² at 3.21 Å, Cs–Si 3.7 per nm² at 3.44 Å", "structure": {"cell_A": [[0.0, 4.35, 0.0], [-6.152, 0.0, 0.0], [0.0, 0.0, 48.0]], "symbols": "Si C Si C Si C Si C Si C Si C Si C Si C Si C Si C Si C Si C Si C Si C Si C Si C Si C Si C Si C Si C Si C Si C Si C Si C Cs Br Cs Br Cs Br Cs Br Cs Br Cs Br", "substrate_atoms": 48, "positions_from_the_learned_potential_A": [[-1.54, 1.95, 7.0], [-3.08, 1.13, 6.76], [-3.08, 0.0, 8.23], [-1.54, 3.29, 8.27], [-1.54, 2.17, 9.84], [-3.08, 1.08, 9.82], [-3.08, 0.0, 11.36], [-1.54, 3.27, 11.36], [-1.54, 2.18, 12.9], [-3.08, 1.09, 12.9], [-3.08, 0.0, 14.43], [-1.54, 3.26, 14.43], [-1.54, 2.18, 15.97], [-3.08, 1.09, 15.97], [-3.08, 0.0, 17.51], [-1.54, 3.26, 17.51], [-1.54, 2.18, 19.05], [-3.08, 1.09, 19.06], [-3.08, 4.35, 20.6], [-1.54, 3.26, 20.58], [-1.55, 2.18, 22.16], [-3.08, 1.09, 22.18], [-3.08, 4.19, 23.6], [-1.53, 3.29, 23.63], [-4.62, 1.95, 7.0], [-0.0, 1.13, 6.76], [-0.0, 0.0, 8.23], [-4.62, 3.29, 8.27], [-4.62, 2.17, 9.84], [-0.0, 1.08, 9.82], [-0.0, 0.0, 11.36], [-4.62, 3.27, 11.36], [-4.61, 2.18, 12.9], [0.0, 1.09, 12.9], [-6.15, 0.0, 14.43], [-4.61, 3.26, 14.43], [-4.61, 2.18, 15.97], [-6.15, 1.09, 15.97], [-6.15, 0.0, 17.51], [-4.61, 3.26, 17.51], [-4.61, 2.18, 19.05], [-0.0, 1.09, 19.03], [-0.0, 4.35, 20.54], [-4.61, 3.26, 20.58], [-4.6, 2.18, 22.16], [-0.0, 1.12, 22.09], [-0.0, 4.12, 23.31], [-4.63, 3.29, 23.63], [-3.06, 2.62, 41.22], [-6.14, 0.44, 41.24], [-6.12, 2.62, 38.24], [-3.07, 0.44, 38.25], [-3.06, 2.62, 35.24], [-6.14, 0.44, 35.24], [-6.14, 2.62, 32.24], [-3.06, 0.44, 32.24], [-3.07, 2.66, 29.24], [-6.14, 0.42, 29.28], [-0.0, 2.56, 26.36], [-3.08, 0.74, 25.92]], "relaxed_positions_A": [[-1.54, 1.95, 7.0], [-3.08, 1.13, 6.76], [-3.08, 0.0, 8.23], [-1.54, 3.29, 8.27], [-1.54, 2.17, 9.84], [-3.08, 1.08, 9.82], [-3.08, 0.0, 11.36], [-1.54, 3.27, 11.36], [-1.54, 2.18, 12.9], [-3.08, 1.09, 12.9], [-3.08, 0.0, 14.43], [-1.54, 3.26, 14.43], [-1.54, 2.18, 15.97], [-3.08, 1.09, 15.97], [-3.08, 0.0, 17.51], [-1.54, 3.26, 17.51], [-1.54, 2.18, 19.05], [-3.08, 1.09, 19.06], [-3.08, 4.35, 20.6], [-1.54, 3.26, 20.59], [-1.55, 2.18, 22.17], [-3.08, 1.1, 22.19], [-3.08, 4.2, 23.6], [-1.52, 3.29, 23.66], [-4.62, 1.95, 7.0], [-0.0, 1.13, 6.76], [-0.0, 0.0, 8.23], [-4.62, 3.29, 8.27], [-4.62, 2.17, 9.84], [-0.0, 1.08, 9.82], [-0.0, 0.0, 11.36], [-4.62, 3.27, 11.36], [-4.61, 2.18, 12.9], [0.0, 1.09, 12.9], [-6.15, 0.0, 14.43], [-4.61, 3.26, 14.43], [-4.61, 2.18, 15.97], [-6.15, 1.09, 15.97], [-6.15, 0.0, 17.51], [-4.61, 3.26, 17.51], [-4.61, 2.18, 19.05], [0.0, 1.09, 19.04], [0.0, 4.34, 20.56], [-4.61, 3.26, 20.59], [-4.61, 2.18, 22.17], [0.0, 1.13, 22.11], [0.0, 4.13, 23.34], [-4.63, 3.29, 23.66], [-3.07, 2.61, 41.18], [-6.15, 0.43, 41.19], [-6.13, 2.62, 38.2], [-3.08, 0.43, 38.2], [-3.07, 2.61, 35.19], [-6.15, 0.43, 35.19], [-6.15, 2.61, 32.2], [-3.07, 0.43, 32.2], [-3.07, 2.65, 29.18], [-6.15, 0.4, 29.28], [0.0, 2.51, 26.38], [-3.07, 0.67, 26.03]], "largest_force_eV_per_A": 0.051}, "run_times": ["structure search with the learned potential PET-MAD and D3 (60 atoms): 199 s on 16 vCPUs (Intel Xeon).", "r²SCAN+rVV10 potentials and edges of a bulk crystal in our DFT code, 2 runs (2 atoms): 4 to 6 s each on 16 vCPUs (Intel Xeon).", "HSE06 band edges of a bulk crystal in our DFT code, 2 runs (2 atoms): 6 to 8 s each on 16 vCPUs (AMD EPYC, Intel Xeon).", "r²SCAN+rVV10 relaxation of a slab in our DFT code, 3 runs (12 to 60 atoms): 17 to 83 s each on 16 vCPUs (AMD EPYC).", "r²SCAN+rVV10 single point of a slab in our DFT code, 3 runs (12 to 60 atoms): 6 to 40 s each on 16 vCPUs (AMD EPYC)."]}